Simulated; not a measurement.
{"formula": "Sr4Hf3ZrO12", "space_group": "P-1", "property": "orbital make-up of the electronic states", "method": {"name": "r²SCAN, with Löwdin's projections of the states", "program": "our DFT code", "known_error": "In our tests on 61 crystals, our DFT code and VASP agreed within 0.05 eV on a centre and 1 point on a share nine times in ten, but another choice of orbitals often changes a share by 10 to 60% of itself, and typically moves a centre by 0.1 eV, or by 0.3 for an early metal's d and 0.7 for a metal's p."}, "notes": ["Our DFT code projects the states on free atoms' orbitals, made orthogonal by Löwdin's method, and our own script averages over energy, so counts and shares are approximate.", "A shell's centre is the mean energy of the middle 80% of its filled states, over all its element's atoms, and its marks are the means around their 10% and 90% points. Its count includes its share of the bonds, so a formally empty shell has one too.", "What a shell has below the lowest energy that is counted, as in the 2s bands of N, O and F, is left out, so its count can be short.", "Energies are from the valence-band top, and states are counted down to −12 eV. A shell may have gaps between its marks, so its centre is a mean and needn't be a level. Weight in a distant band can pull a mark far out, and the centre too.", "The shares of the highest filled and the lowest empty state are means over any states that are degenerate with them. Those within 0.3 eV can differ, since a flatter band nearby can outweigh that state.", "The rest of the states lies in shells that aren't named, such as most elements' outer s, or in no orbital, as between the atoms. Most metals' empty p shells aren't projected on, so their neighbours' counts and shares take in part of that weight.", "The empty d shell of Sr is projected on for the shares, and not for the counts.", "The d shell of Sr is wide enough to take in part of the neighbours' states, so its weight in the filled states can be too high.", "These states are calculated without spin–orbit coupling, which would split Hf 5d.", "The remaining notes are on the crystal's structure and ground state.", "The gap in r²SCAN is typically 20 to 30% too narrow, by our tests."], "structure": {"cell": {"a": 5.775, "b": 5.808, "c": 8.176, "alpha": 89.99, "beta": 89.99, "gamma": 90}, "sites": [["Sr", "2i", 0.0059, 0.4725, 0.2493], ["Sr", "2i", 0.4941, 0.9727, 0.2493], ["Hf", "1a", 0, 0, 0], ["Hf", "1b", 0, 0, 0.5], ["Hf", "1e", 0.5, 0.5, 0], ["Zr", "1h", 0.5, 0.5, 0.5], ["O", "2i", 0.0701, 0.9843, 0.7501], ["O", "2i", 0.2139, 0.716, 0.4629], ["O", "2i", 0.2184, 0.7185, 0.0368], ["O", "2i", 0.2816, 0.2184, 0.0371], ["O", "2i", 0.284, 0.2142, 0.4627], ["O", "2i", 0.4291, 0.4836, 0.7511]], "relaxed_in": "r²SCAN", "starting_structure": "a guess, made by putting other elements into another crystal's structure, and relaxing or resizing it with learned potentials"}, "values": {"filled_shells": {"Hf 5d": {"electrons_per_atom": 1.8, "centre_eV": -2.61, "lower_mark_eV": -3.5, "upper_mark_eV": -1.4}, "Zr 4d": {"electrons_per_atom": 1.8, "centre_eV": -2.62, "lower_mark_eV": -3.6, "upper_mark_eV": -1.3}, "O 2p": {"electrons_per_atom": 5.1, "centre_eV": -1.56, "lower_mark_eV": -3.3, "upper_mark_eV": -0.3}}, "shares_within_0.3_eV_of_the_valence_band_top_percent": {"O 2p": 95, "Sr 4d": 2, "the rest": 2}, "shares_within_0.3_eV_of_the_conduction_band_bottom_percent": {"Hf 5d": 48, "Zr 4d": 39, "Sr 4d": 9, "O 2p": 4, "the rest": 1}, "shares_of_the_highest_filled_state_percent": {"O 2p": 96, "Sr 4d": 1, "the rest": 3}, "shares_of_the_lowest_empty_state_percent": {"Hf 5d": 48, "Zr 4d": 40, "Sr 4d": 9, "O 2p": 3, "the rest": 1}}, "ground_state": {"method": "r²SCAN", "program": "our DFT code", "energy_above_hull_meV_per_atom": 0, "magnetic_order": "none"}, "run_times": {"this_property": ["Our DFT code, r²SCAN single point with density of states, 2 runs (20 atoms, 75 k-points, 700-point k-mesh for the density of states): 76 to 78 s each on 16 vCPUs (AMD EPYC).", "Of these, the runs added for the analysis of the shells (methods run: r²SCAN) used 21 vCPU-minutes.", "Of these, the runs added for the analysis of the band edges (methods run: r²SCAN) used 20 vCPU-minutes.", "A calculation may also rest on runs that weren't added for it."]}}